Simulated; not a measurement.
{"material": "Cmce Ga(001) on P4/nmm WO₃(001)", "family": "metals on semiconductors and insulators", "design": {"substrate": "WO3", "film": "Ga", "fit": 1}, "method": "One abrupt interface between two stoichiometric slabs in vacuum, at 0 K, with the film strained to the substrate. Indices are on the axes of each space group's standard setting. Each crystal was relaxed beforehand in r²SCAN+rVV10 in VASP. The learned potential PET-MAD ranked its faces and endings, and with D3 chose the arrangement, and but for magnetic metals and some other magnets set the film's thinning and inner displacements and each slab's far face, which DFT holds as they are. r²SCAN+rVV10 in our DFT code (PAW, 480 eV, dipole correction) relaxed up to 6 Å on each side of the interface, and the same atoms of each slab alone, for up to three pairs of endings. The values are those of the pair with the highest work of separation less the cost of its two cuts, which is the potential's less what the bare slabs gain in DFT. Band edges are those of the unstrained bulk crystals in HSE06, plus any spin–orbit shift from r²SCAN in VASP, lined up by the atoms' potentials in each slab's middle, and followed to the interface along any field there.", "check_against_measurements": {"summary": "The barriers were compared with published measurements on 249 pairs, whatever face was measured and with a pair's two barriers related by its measured gap, and were 0.45 eV off for electrons and 0.53 for holes (root mean square), with the largest misses on wide gaps. Their differences between two substrates under one metal beat predicting none, though for electrons only narrowly without the gaps of over 5 eV, but those between two metals on one substrate didn't: they were 0.44 eV off against 0.38, though 70% of those measured at 0.2 eV or more had the right sign. The works were compared with those of 62 pairs, mostly from liquid drops on ceramics or glass and then raised by 28% (the median by which the solid metals' calculated surface energies exceed their liquids' measured surface tensions), and were 0.76 J/m² too high on average, most of all on nitrides, SiC and diamond, and their differences were worse than predicting none (1.04 against 0.54 J/m²). The dipole is unchecked. Where two metals' barriers were calculated to differ by 0.65 eV or more, the measured difference was typically a third of that, so a ranking of metals is the calculation's, and may not hold in real contacts. The 25 electron barriers that were calculated at 0.6 eV or less, with 1.5 eV or more for holes, were 0.5 eV too low on average. About a fifth of the library was added after this comparison: most of its magnets, ordered alloys and semimetals, every crystal of over 24 atoms, and those with Pr, Nd or a noble gas. Eleven electron barriers with those metals, seven of them Cr's, were then 0.77 eV off, or 0.43 without Cr on BN, which was 2.2 eV too low. Three more were stopped unfinished.", "properties": {"electron barrier": {"bar": "missed, with an error in a change of substrate of 0.63 eV, against a bar of 0.40 and 1.31 for predicting no change", "least_change_taken_as_resolved": "0.65 eV"}, "hole barrier": {"bar": "missed, with an error in a change of substrate of 0.80 eV, against a bar of 0.40 and 1.71 for predicting no change", "least_change_taken_as_resolved": "0.8 eV"}}, "failed": {"a barrier's change between two metals on one substrate": "an error of 0.44 eV, against a bar of 0.40 and 0.38 for predicting no change", "work of separation": "an error in a change of 1.04 J/m², against a bar of 0.45 and 0.54 for predicting no change"}}, "known_limit": "Against measurements of liquid metals on crystals with a gap, this method's works of separation did worse than predicting no change. They are those of ideal, clean faces, and can be many times the measured ones, above all on diamond, SiC and nitrides.", "warnings": ["Nothing tests how far the two crystals would react in time, or whether this interface could be grown. Other faces, endings or oxygen contents can give very different values."], "caution": "Some of these results are doubtful; see the notes after them.", "substrate": {"formula": "WO3", "space_group": "P4/nmm", "lattice_lengths_A": [5.302, 5.302, 3.92], "face": "(001)", "cells_in_the_ending": 1, "outer_planes_before_relaxing": "O, WO₄ at 2.0 Å, W at 2.3 Å (the cut goes through a plane of O₂, and leaves it partly filled, with O)", "on_the_relaxed_bare_face": "each element's outermost atom lies at a depth of 0.0 Å for O and 1.7 Å for W", "hse06_gap_eV": 1.66, "r2scan_rvv10_gap_without_spin_orbit_coupling_eV": 0.94, "spin_orbit_coupling_included": true, "bare_ionisation_energy_eV": 8.55, "bare_electron_affinity_eV": 6.88}, "film": {"formula": "Ga", "space_group": "Cmce", "lattice_lengths_A": [4.465, 7.564, 4.483], "face": "(001)", "cells_in_the_ending": 1, "outer_planes_before_relaxing": "Ga, Ga at 0.8 Å, Ga at 2.2 Å, Ga at 3.0 Å", "note": "The lattice lengths are the unstrained crystal's, and the bare levels the strained film's.", "bare_work_function_eV": 4.21}, "fit": "5 cells of Ga(001) on 3 of WO₃(001), with [010] along [110], in 84.3 Å² and 204 atoms; the film is strained by +0.8% and −0.9% in the plane and +0.1% along its normal", "values": {"electron_barrier_eV": -0.76, "hole_barrier_eV": 2.42, "work_of_separation_J_per_m2": 0.86, "shortest_distance_across_A": 1.94, "interface_dipole_eV": -1.91}, "standard_errors": {"electron_barrier_eV": 0.76, "hole_barrier_eV": 0.76, "interface_dipole_eV": 0.76}, "definitions": {"electron_barrier_eV": "The substrate's conduction edge less the Fermi level.", "hole_barrier_eV": "The Fermi level less the substrate's valence edge.", "work_of_separation_J_per_m2": "The energy to part the interface into two relaxed slabs, with the film still strained.", "shortest_distance_across_A": "The shortest distance between an atom of the substrate and one of the film.", "interface_dipole_eV": "How far joining raises the film's levels against the substrate's, from where a common vacuum level puts them.", "standard_errors": "Rough allowances for tied endings, a field in a slab, charge in r²SCAN's bands or a semimetal's gap on the k-mesh. They aren't statistical, and leave out the method's own error."}, "search": ["the learned potential PET-MAD, with D3's dispersion, relaxed 32 placings, and has a work of separation of 0.85 J/m² for this one", "WO₃ ends, before relaxing and in one cell of its face, in O, WO₄ at 2.0 Å, W at 2.3 Å (the cut goes through a plane of O₂, and leaves it partly filled, with O)", "Ga ends, before relaxing and in one cell of its face, in Ga, Ga at 0.8 Å, Ga at 2.2 Å, Ga at 3.0 Å"], "other_endings": [], "bonding": "shortest distance across 1.94 Å (Ga–O, the film's atom first); contacts within 1.17 times their covalent radii and 0.7 Å of both atoms' shortest: Ga–O 7.1 per nm² at 1.94–1.98 Å", "structure": {"cell_A": [[5.302, 5.302, 0.0], [-10.605, 5.302, 0.0], [0.0, 0.0, 50.4]], "symbols": "O W O O O O W O O W O O O O W O O W O O O O W O O W O O O O W O O W O O O O W O O W O O O O W O O W O O O O W O O W O O O O W O O W O O O O W O O W O O O O W O O W O O O O W O O W O O O O W O O W O O O O W O O W O O O O W O O W O O O O W O O W O O O O W O O W O O O O W O O W O O O O W O Ga Ga Ga Ga Ga Ga Ga Ga Ga Ga Ga Ga Ga Ga Ga Ga Ga Ga Ga Ga Ga Ga Ga Ga Ga Ga Ga Ga Ga Ga Ga Ga Ga Ga Ga Ga Ga Ga Ga Ga Ga Ga Ga Ga Ga Ga Ga Ga Ga Ga Ga Ga Ga Ga Ga Ga Ga Ga Ga Ga", "substrate_atoms": 144, "positions_from_the_learned_potential_A": [[-5.3, 7.95, 7.03], [-5.3, 7.96, 8.71], [-1.35, 6.6, 8.99], [-3.95, 6.6, 8.99], [-3.96, 9.31, 8.98], [-6.66, 4.0, 8.98], [-2.65, 5.3, 9.4], [-5.31, 7.96, 11.04], [-2.65, 5.3, 11.12], [-5.3, 7.95, 12.79], [-1.33, 6.63, 13.05], [-3.98, 6.63, 13.05], [-3.98, 9.28, 13.05], [-6.63, 3.98, 13.05], [-2.65, 5.3, 13.3], [-5.3, 7.95, 14.96], [-2.65, 5.3, 15.06], [-5.3, 7.95, 16.71], [-1.33, 6.63, 16.97], [-3.98, 6.63, 16.97], [-3.98, 9.28, 16.97], [-6.63, 3.98, 16.97], [-2.65, 5.3, 17.22], [-5.3, 7.95, 18.88], [-2.65, 5.3, 18.98], [-5.3, 7.95, 20.63], [-1.33, 6.63, 20.89], [-3.98, 6.63, 20.89], [-3.98, 9.28, 20.89], [-6.63, 3.98, 20.89], [-2.65, 5.3, 21.14], [-5.3, 7.95, 22.8], [-2.65, 5.3, 22.9], [-5.3, 7.95, 24.55], [-1.33, 6.63, 24.81], [-3.98, 6.63, 24.81], [-3.98, 9.28, 24.81], [-6.63, 3.98, 24.81], [-2.65, 5.3, 24.93], [-5.31, 7.96, 26.75], [-2.68, 5.35, 26.82], [-5.3, 7.95, 28.47], [-1.32, 6.68, 28.76], [-4.0, 6.63, 28.88], [-3.98, 9.24, 28.83], [-6.61, 3.98, 28.9], [-2.62, 5.32, 28.7], [-2.41, 5.09, 30.62], [-0.0, 2.65, 7.03], [0.01, 2.65, 8.71], [-6.66, 6.6, 8.99], [-9.25, 6.6, 8.99], [1.35, 4.01, 8.98], [3.94, 4.0, 8.98], [-7.95, 5.3, 9.4], [-0.0, 2.66, 11.04], [-7.95, 5.3, 11.12], [0.0, 2.65, 12.79], [-6.63, 6.63, 13.05], [1.33, 1.33, 13.05], [1.33, 3.98, 13.05], [-6.63, 9.28, 13.05], [-7.95, 5.3, 13.3], [0.0, 2.65, 14.96], [-7.95, 5.3, 15.06], [0.0, 2.65, 16.71], [-6.63, 6.63, 16.97], [1.33, 1.33, 16.97], [1.33, 3.98, 16.97], [-6.63, 9.28, 16.97], [-7.95, 5.3, 17.22], [0.0, 2.65, 18.88], [-7.95, 5.3, 18.98], [0.0, 2.65, 20.63], [-6.63, 6.63, 20.89], [1.33, 1.33, 20.89], [1.33, 3.98, 20.89], [-6.63, 9.28, 20.89], [-7.95, 5.3, 21.14], [0.0, 2.65, 22.8], [-7.95, 5.3, 22.9], [0.0, 2.65, 24.55], [-6.63, 6.63, 24.81], [1.33, 1.33, 24.81], [1.33, 3.98, 24.81], [-6.63, 9.28, 24.81], [-7.95, 5.3, 24.94], [0.08, 2.57, 26.68], [-7.95, 5.3, 26.87], [0.01, 2.63, 28.4], [-6.63, 6.66, 28.84], [1.3, 1.32, 28.86], [1.32, 3.93, 28.77], [-6.6, 9.28, 28.9], [-7.96, 5.3, 28.76], [-7.98, 5.33, 30.8], [-0.0, 7.95, 7.03], [-5.3, 2.65, 8.71], [-1.35, 1.3, 8.99], [1.35, 6.6, 8.99], [-3.96, 4.01, 8.98], [-1.36, 4.0, 8.98], [2.66, 5.3, 9.4], [-5.31, 2.66, 11.04], [2.65, 5.3, 11.12], [-0.0, 7.95, 12.79], [-1.33, 1.33, 13.05], [1.33, 6.63, 13.05], [-3.98, 3.98, 13.05], [-1.33, 3.98, 13.05], [2.65, 5.3, 13.3], [-0.0, 7.95, 14.96], [2.65, 5.3, 15.06], [-0.0, 7.95, 16.71], [-1.33, 1.33, 16.97], [1.33, 6.63, 16.97], [-3.98, 3.98, 16.97], [-1.33, 3.98, 16.97], [2.65, 5.3, 17.22], [-0.0, 7.95, 18.88], [2.65, 5.3, 18.98], [-0.0, 7.95, 20.63], [-1.33, 1.33, 20.89], [1.33, 6.63, 20.89], [-3.98, 3.98, 20.89], [-1.33, 3.98, 20.89], [2.65, 5.3, 21.14], [-0.0, 7.95, 22.8], [2.65, 5.3, 22.9], [-0.0, 7.95, 24.55], [-1.33, 1.33, 24.81], [1.33, 6.63, 24.81], [-3.98, 3.98, 24.81], [-1.33, 3.98, 24.81], [2.65, 5.3, 24.93], [-5.37, 2.74, 26.69], [2.69, 5.26, 26.83], [-5.3, 2.68, 28.4], [-1.32, 1.35, 28.77], [1.27, 6.64, 28.64], [-3.98, 3.96, 28.76], [-1.28, 3.97, 28.6], [2.64, 5.3, 28.72], [2.43, 5.51, 30.65], [-8.41, 4.61, 43.34], [-4.96, 8.22, 43.37], [-7.78, 6.33, 41.36], [-6.05, 8.0, 40.8], [-8.75, 5.19, 39.18], [-5.13, 8.85, 38.45], [-7.78, 6.19, 36.98], [-6.15, 7.86, 36.32], [-8.6, 5.37, 34.53], [-5.0, 8.93, 34.31], [-8.34, 6.92, 31.8], [-6.41, 8.38, 32.17], [-4.16, 5.67, 43.34], [-6.02, 3.98, 43.37], [-3.54, 7.39, 41.36], [-7.11, 3.76, 40.8], [-4.51, 6.25, 39.18], [-6.19, 4.6, 38.45], [-3.54, 7.25, 36.98], [-7.22, 3.64, 36.24], [-4.41, 6.37, 34.69], [-6.12, 4.68, 34.1], [-4.06, 7.58, 32.3], [-7.55, 3.88, 31.99], [0.08, 6.73, 43.34], [-1.78, 5.04, 43.37], [-4.6, 3.15, 41.36], [-2.87, 4.82, 40.8], [-0.27, 7.31, 39.18], [-1.95, 5.67, 38.45], [-4.6, 3.01, 36.98], [-2.92, 4.67, 36.19], [-0.27, 7.42, 34.67], [-1.93, 5.71, 33.96], [-5.04, 3.15, 32.22], [-3.77, 5.21, 31.96], [-0.98, 2.49, 43.34], [2.46, 6.1, 43.37], [-0.36, 4.21, 41.36], [1.37, 5.88, 40.8], [-1.33, 3.06, 39.18], [2.29, 6.73, 38.45], [-0.36, 4.07, 36.98], [1.3, 5.74, 36.16], [-1.31, 3.13, 34.53], [2.24, 6.78, 33.89], [-0.96, 4.56, 31.81], [0.93, 6.11, 31.71], [3.26, 3.55, 43.34], [1.4, 1.86, 43.37], [3.88, 5.27, 41.36], [0.31, 1.63, 40.8], [2.91, 4.12, 39.18], [1.23, 2.48, 38.45], [3.88, 5.13, 36.98], [0.24, 1.48, 36.28], [3.0, 4.27, 34.52], [1.28, 2.54, 34.15], [3.81, 5.49, 32.01], [-0.22, 2.26, 32.06]], "relaxed_positions_A": [[-5.3, 7.95, 7.03], [-5.3, 7.96, 8.71], [-1.35, 6.6, 8.99], [-3.95, 6.6, 8.99], [-3.96, 9.31, 8.98], [-6.66, 4.0, 8.98], [-2.65, 5.3, 9.4], [-5.31, 7.96, 11.04], [-2.65, 5.3, 11.12], [-5.3, 7.95, 12.79], [-1.33, 6.63, 13.05], [-3.98, 6.63, 13.05], [-3.98, 9.28, 13.05], [-6.63, 3.98, 13.05], [-2.65, 5.3, 13.3], [-5.3, 7.95, 14.96], [-2.65, 5.3, 15.06], [-5.3, 7.95, 16.71], [-1.33, 6.63, 16.97], [-3.98, 6.63, 16.97], [-3.98, 9.28, 16.97], [-6.63, 3.98, 16.97], [-2.65, 5.3, 17.22], [-5.3, 7.95, 18.88], [-2.65, 5.3, 18.98], [-5.3, 7.95, 20.63], [-1.33, 6.63, 20.89], [-3.98, 6.63, 20.89], [-3.98, 9.28, 20.89], [-6.63, 3.98, 20.89], [-2.65, 5.3, 21.14], [-5.3, 7.95, 22.8], [-2.65, 5.3, 22.9], [-5.3, 7.95, 24.55], [-1.33, 6.63, 24.81], [-3.98, 6.63, 24.81], [-3.98, 9.28, 24.81], [-6.63, 3.98, 24.81], [-2.65, 5.3, 25.0], [-5.32, 7.95, 26.76], [-2.7, 5.33, 26.83], [-5.31, 7.95, 28.48], [-1.32, 6.67, 28.76], [-4.01, 6.63, 28.9], [-3.99, 9.25, 28.85], [-6.62, 3.97, 28.9], [-2.64, 5.3, 28.79], [-2.38, 5.14, 30.64], [-0.0, 2.65, 7.03], [0.01, 2.65, 8.71], [-6.66, 6.6, 8.99], [-9.25, 6.6, 8.99], [1.35, 4.01, 8.98], [3.94, 4.0, 8.98], [-7.95, 5.3, 9.4], [-0.0, 2.66, 11.04], [-7.95, 5.3, 11.12], [0.0, 2.65, 12.79], [-6.63, 6.63, 13.05], [1.33, 1.33, 13.05], [1.33, 3.98, 13.05], [-6.63, 9.28, 13.05], [-7.95, 5.3, 13.3], [0.0, 2.65, 14.96], [-7.95, 5.3, 15.06], [0.0, 2.65, 16.71], [-6.63, 6.63, 16.97], [1.33, 1.33, 16.97], [1.33, 3.98, 16.97], [-6.63, 9.28, 16.97], [-7.95, 5.3, 17.22], [0.0, 2.65, 18.88], [-7.95, 5.3, 18.98], [0.0, 2.65, 20.63], [-6.63, 6.63, 20.89], [1.33, 1.33, 20.89], [1.33, 3.98, 20.89], [-6.63, 9.28, 20.89], [-7.95, 5.3, 21.14], [0.0, 2.65, 22.8], [-7.95, 5.3, 22.9], [0.0, 2.65, 24.55], [-6.63, 6.63, 24.81], [1.33, 1.33, 24.81], [1.33, 3.98, 24.81], [-6.63, 9.28, 24.81], [-7.95, 5.3, 25.02], [0.08, 2.56, 26.69], [-7.95, 5.3, 26.89], [-0.0, 2.64, 28.41], [-6.63, 6.66, 28.89], [1.3, 1.33, 28.88], [1.31, 3.94, 28.81], [-6.61, 9.28, 28.91], [-7.96, 5.31, 28.85], [-7.99, 5.27, 30.81], [-0.0, 7.95, 7.03], [-5.3, 2.65, 8.71], [-1.35, 1.3, 8.99], [1.35, 6.6, 8.99], [-3.96, 4.01, 8.98], [-1.36, 4.0, 8.98], [2.66, 5.3, 9.4], [-5.31, 2.66, 11.04], [2.65, 5.3, 11.12], [0.0, 7.95, 12.79], [-1.33, 1.33, 13.05], [1.33, 6.63, 13.05], [-3.98, 3.98, 13.05], [-1.33, 3.98, 13.05], [2.65, 5.3, 13.3], [0.0, 7.95, 14.96], [2.65, 5.3, 15.06], [0.0, 7.95, 16.71], [-1.33, 1.33, 16.97], [1.33, 6.63, 16.97], [-3.98, 3.98, 16.97], [-1.33, 3.98, 16.97], [2.65, 5.3, 17.22], [0.0, 7.95, 18.88], [2.65, 5.3, 18.98], [0.0, 7.95, 20.63], [-1.33, 1.33, 20.89], [1.33, 6.63, 20.89], [-3.98, 3.98, 20.89], [-1.33, 3.98, 20.89], [2.65, 5.3, 21.14], [0.0, 7.95, 22.8], [2.65, 5.3, 22.9], [0.0, 7.95, 24.55], [-1.33, 1.33, 24.81], [1.33, 6.63, 24.81], [-3.98, 3.98, 24.81], [-1.33, 3.98, 24.81], [2.65, 5.3, 25.0], [-5.35, 2.76, 26.7], [2.68, 5.28, 26.84], [-5.31, 2.67, 28.41], [-1.32, 1.35, 28.81], [1.28, 6.65, 28.64], [-3.99, 3.96, 28.84], [-1.3, 3.97, 28.61], [2.63, 5.3, 28.79], [2.44, 5.51, 30.66], [-8.37, 4.6, 43.31], [-4.93, 8.21, 43.34], [-7.75, 6.32, 41.33], [-6.02, 7.99, 40.78], [-8.72, 5.18, 39.15], [-5.1, 8.84, 38.42], [-7.75, 6.18, 36.95], [-6.16, 7.89, 36.25], [-8.63, 5.45, 34.5], [-4.97, 8.95, 34.21], [-8.3, 6.75, 32.03], [-6.42, 8.3, 32.0], [-4.13, 5.66, 43.31], [-5.99, 3.97, 43.34], [-3.51, 7.38, 41.33], [-7.08, 3.75, 40.78], [-4.48, 6.24, 39.15], [-6.16, 4.6, 38.42], [-3.51, 7.25, 36.95], [-7.23, 3.67, 36.16], [-4.45, 6.41, 34.68], [-6.14, 4.73, 34.01], [-4.06, 7.54, 32.25], [-7.49, 3.76, 31.91], [0.11, 6.72, 43.31], [-1.75, 5.03, 43.34], [-4.57, 3.14, 41.33], [-2.83, 4.81, 40.78], [-0.24, 7.3, 39.15], [-1.91, 5.66, 38.42], [-4.57, 3.0, 36.95], [-2.95, 4.7, 36.13], [-0.28, 7.48, 34.66], [-1.89, 5.73, 33.96], [-4.99, 3.13, 32.21], [-3.71, 5.16, 32.08], [-0.95, 2.48, 43.31], [2.5, 6.09, 43.34], [-0.33, 4.2, 41.33], [1.41, 5.87, 40.78], [-1.3, 3.06, 39.15], [2.33, 6.72, 38.42], [-0.32, 4.06, 36.95], [1.3, 5.77, 36.11], [-1.35, 3.15, 34.51], [2.31, 6.72, 33.87], [-0.92, 4.52, 31.82], [0.94, 6.08, 31.76], [3.29, 3.54, 43.31], [1.43, 1.85, 43.34], [3.91, 5.26, 41.33], [0.35, 1.62, 40.78], [2.95, 4.12, 39.15], [1.27, 2.47, 38.42], [3.92, 5.12, 36.95], [0.27, 1.47, 36.21], [3.07, 4.25, 34.5], [1.2, 2.69, 34.15], [3.88, 5.39, 32.0], [-0.21, 2.21, 31.98]], "largest_force_eV_per_A": 0.048}, "notes_on_the_results": {"warnings": ["Alone, the slab of WO₃ carries a field, by which its bare levels were moved 0.13 eV.", "WO₃'s bare levels, and so the dipole, are those of its partly filled plane, and may be far from a real surface's. So may the line-up, where the crystals hardly bond.", "The Fermi level has reached r²SCAN's own conduction band, whose carriers hold it back, so the barriers are less sure. The edges are read just behind the relaxed atoms.", "A negative barrier's size isn't reliable, since the edges were corrected after the charge had settled, and the k-mesh misses the band's extremum. It means that there is little or no barrier, and that the other is about the gap."]}, "run_times": ["structure search with the learned potential PET-MAD and D3 (204 atoms): 815 s on 16 vCPUs (AMD EPYC).", "r²SCAN+rVV10 potentials and edges of a bulk crystal in our DFT code (8 atoms): 8 s on 16 vCPUs (Intel Xeon).", "HSE06 band edges of a bulk crystal in our DFT code (8 atoms): 5 s on 16 vCPUs (AMD EPYC).", "r²SCAN+rVV10 relaxation of a slab in our DFT code, 3 runs (60 to 204 atoms): 75 to 551 s each on 16 vCPUs (Intel Xeon).", "r²SCAN+rVV10 single point of a slab in our DFT code, 2 runs (144 to 204 atoms): 286 to 690 s each on 60 vCPUs (Intel Xeon).", "r²SCAN+rVV10 single point of a slab in our DFT code (60 atoms): 153 s on 16 vCPUs (Intel Xeon)."]}